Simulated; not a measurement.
{"formula": "Ca4Zn3F14", "space_group": "P-62m", "property": "effective masses", "method": {"name": "r²SCAN without spin–orbit coupling or phonons, as the bare bands' conductivity masses, averaged over each edge's carriers at 300 K", "program": "The DFT code and BoltzTraP2 26.3.1", "known_error": "We have no test on bands as narrow as its holes', whose masses depend strongly on the functional, and whose real carriers often hop as small polarons, while in our tests the electrons' masses of 12 semiconductors were 8% off HSE06's."}, "notes": ["A carrier's mass is the harmonic mean over directions.", "The distance to the next band is the least at one k-point, among the states within 0.1 eV of the edge.", "The remaining notes are on the crystal's structure and ground state.", "The gap of a halide in r²SCAN is typically 25 to 35% too narrow, by our tests."], "values": {"electron_mass_mₑ": 0.59, "electron_masses_by_direction_mₑ": {"in the ab plane": 0.56, "along c": 0.67}, "electron_density_of_states_mass_mₑ": 0.58, "effective_density_of_conduction_states_at_300_K_per_cm3": 1.1e+19, "conduction_bottom_at": "Γ", "distance_to_the_next_conduction_band_eV": 2.33, "hole_mass_mₑ": 8.8, "hole_masses_by_direction_mₑ": {"in the ab plane": 21, "along c": 4.1}, "hole_density_of_states_mass_mₑ": 16, "effective_density_of_valence_states_at_300_K_per_cm3": 1.6e+21, "valence_top_at": "L", "distance_to_the_next_valence_band_eV": 0.0}, "structure": {"cell": {"a": 6.436, "c": 6.964}, "sites": [["Ca", "2c", "1/3", "2/3", 0], ["Ca", "2e", 0, 0, 0.2288], ["Zn", "3g", 0.4128, 0, 0.5], ["F", "2d", "1/3", "2/3", 0.5], ["F", "3f", 0.7365, 0, 0], ["F", "3g", 0.7671, 0, 0.5], ["F", "6i", 0.3862, 0, 0.2192]], "relaxed_in": "r²SCAN", "starting_structure": "a guess, made by putting other elements into another crystal's structure, and relaxing or resizing it with learned potentials"}, "ground_state": {"method": "r²SCAN", "program": "dft", "energy_above_hull_meV_per_atom": 46, "magnetic_order": "none"}, "run_times": {"this_property": ["r²SCAN single point with band energies (21 atoms, 4×4×4 k-mesh, bands at 32 k-points): 31 s on 4 vCPUs (AMD EPYC).", "r²SCAN single point with band energies, 4 runs (21 atoms, 4×4×4 k-mesh): from 12 s (bands at 40 k-points) to 60 s (bands at 320 k-points) on 16 vCPUs (AMD EPYC), summing to 2.1 min.", "BoltzTraP2, band interpolation and Boltzmann transport (21 atoms, 4 bands, 168 irreducible k-points): 5 s on 4 vCPUs (AMD EPYC).", "Together these used 36 vCPU-minutes."]}}